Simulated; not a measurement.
{"material": "Fm-3m PbSe(110) on F-43m NbFeSb(110)", "family": "junctions of semiconductors and insulators", "design": {"substrate": "NbFeSb", "film": "PbSe", "fit": 1}, "method": "One abrupt interface between two stoichiometric slabs in vacuum, at 0 K, with the film strained to the substrate. Indices are on the axes of each space group's standard setting. Each crystal was relaxed beforehand in r²SCAN+rVV10 in VASP. The learned potential PET-MAD ranked its faces and endings, and with D3 chose the arrangement, and but for magnetic metals and some other magnets set the film's thinning and inner displacements and each slab's far face, which DFT holds as they are. r²SCAN+rVV10 in our DFT code (PAW, 480 eV, dipole correction) relaxed up to 6 Å on each side of the interface, and the same atoms of each slab alone, for up to three pairs of endings. The values are those of the pair with the highest work of separation less the cost of its two cuts, which is the potential's less what the bare slabs gain in DFT. Band edges are those of the unstrained bulk crystals in HSE06, plus any spin–orbit shift, lined up by the atoms' potentials in each slab's middle, and followed to the interface along any field there. The spin–orbit shifts of PbSe are HSE06's own, on that build. They're how far the whole zone's edges move, against the mean potential, when the coupling is turned on. The spin–orbit shifts of NbFeSb are from r²SCAN in VASP.", "check_against_measurements": {"summary": "The valence offsets were compared with published measurements on 103 pairs, whatever face was measured, and the conduction offsets on 40, many of them derived from measured gaps. They were 0.91 and 0.93 eV off (root mean square). Half of the valence offsets were within 0.38 eV, but 19 missed by over 1 eV, and the worst by 3.9 eV. Sorted afterwards, those with a face that is said to be made neutral by a partly filled plane, or with a warning of a field, did no better than predicting no change, and those with a gap of over 6 eV were about 1.2 eV off. The work and the dipole are unchecked. About a fifth of the library was added after this comparison: most of its magnets, ordered alloys and semimetals, every crystal of over 24 atoms, and those with Pr, Nd or a noble gas.", "properties": {"valence offset": {"bar": "missed, with a mean error in a change of 0.92 eV, against a bar of 0.35 and 1.76 for predicting no change", "least_change_taken_as_resolved": "0.95 eV"}, "conduction offset": {"bar": "missed, with a mean error in a change of 0.70 eV, against a bar of 0.35 and 1.42 for predicting no change", "least_change_taken_as_resolved": "0.95 eV"}}}, "known_limit": "Our DFT code often warns that a k-mesh, which is shifted off Γ, lacks the crystal's symmetry. For 107 bulk crystals with that warning, the HSE06 gaps were within 0.1 eV of VASP's. Its effect on the slabs is untested.", "warnings": ["Nothing tests how far the two crystals would react in time, or whether this interface could be grown. Other faces, endings or oxygen contents can give very different values."], "caution": "Some of these results are doubtful; see the notes after them.", "substrate": {"formula": "NbFeSb", "space_group": "F-43m", "lattice_lengths_A": [5.91, 5.91, 5.91], "face": "(110)", "cells_in_the_ending": 1, "outer_planes_before_relaxing": "NbFeSb, NbFeSb at 2.1 Å", "on_the_relaxed_bare_face": "each element's outermost atom lies at a depth of 0.0 Å for Sb, 0.3 Å for Nb and 0.3 Å for Fe", "hse06_gap_eV": 1.26, "r2scan_rvv10_gap_without_spin_orbit_coupling_eV": 0.75, "spin_orbit_coupling_included": true, "bare_ionisation_energy_eV": 4.7, "bare_electron_affinity_eV": 3.44}, "film": {"formula": "PbSe", "space_group": "Fm-3m", "lattice_lengths_A": [6.145, 6.145, 6.145], "face": "(110)", "cells_in_the_ending": 1, "outer_planes_before_relaxing": "PbSe, PbSe at 2.2 Å", "on_the_relaxed_bare_face": "each element's outermost atom lies at a depth of 0.0 Å for Se and 0.1 Å for Pb", "note": "The lattice lengths are the unstrained crystal's, and the bare levels the strained film's.", "hse06_gap_eV": 0.15, "r2scan_rvv10_gap_without_spin_orbit_coupling_eV": 0.57, "spin_orbit_coupling_included": true, "bare_ionisation_energy_eV": 4.65, "bare_electron_affinity_eV": 4.5}, "fit": "1 cell of PbSe(110) on 1 of NbFeSb(110), with [1-10] along [1-10], in 24.7 Å² and 55 atoms; the film is strained by −3.8% and −3.8% in the plane and +3.7% along its normal", "values": {"valence_offset_eV": -0.07, "conduction_offset_eV": -1.17, "work_of_separation_J_per_m2": 2.14, "shortest_distance_across_A": 2.4, "interface_dipole_eV": -0.12, "alignment": "between types I and II, as the two valence edges are nearly level"}, "standard_errors": {}, "definitions": {"valence_offset_eV": "The film's valence edge less the substrate's.", "conduction_offset_eV": "The film's conduction edge less the substrate's.", "work_of_separation_J_per_m2": "The energy to part the interface into two relaxed slabs, with the film still strained.", "shortest_distance_across_A": "The shortest distance between an atom of the substrate and one of the film.", "interface_dipole_eV": "How far joining raises the film's levels against the substrate's, from where a common vacuum level puts them."}, "search": ["the learned potential PET-MAD, with D3's dispersion, relaxed 32 placings, and has a work of separation of 2.10 J/m² for this one", "NbFeSb ends, before relaxing and in one cell of its face, in NbFeSb, NbFeSb at 2.1 Å", "PbSe ends, before relaxing and in one cell of its face, in PbSe, PbSe at 2.2 Å"], "other_endings": [], "bonding": "shortest distance across 2.40 Å (Se–Fe, the film's atom first); contacts within 1.17 times their covalent radii and 0.7 Å of both atoms' shortest: Se–Fe 4.0 per nm² at 2.40 Å, Se–Nb 8.1 per nm² at 2.76 Å, Pb–Fe 4.0 per nm² at 2.85 Å, Pb–Sb 8.1 per nm² at 3.16 Å", "structure": {"cell_A": [[4.179, 0.0, 0.0], [0.0, 5.91, 0.0], [0.0, 0.0, 60.48]], "symbols": "Nb Fe Sb Nb Fe Sb Nb Fe Sb Nb Fe Sb Nb Fe Sb Nb Fe Sb Nb Fe Sb Nb Fe Sb Nb Fe Sb Nb Fe Sb Nb Fe Sb Pb Se Pb Se Pb Se Pb Se Pb Se Pb Se Pb Se Pb Se Pb Se Pb Se Pb Se", "substrate_atoms": 33, "positions_from_the_learned_potential_A": [[4.18, 0.05, 7.66], [2.09, 1.48, 7.72], [4.18, 3.04, 7.37], [2.09, 2.96, 9.57], [0.0, 4.49, 9.63], [2.09, 0.0, 9.7], [0.0, 0.02, 11.76], [2.09, 1.49, 11.77], [4.18, 2.97, 11.7], [2.09, 2.96, 13.82], [0.0, 4.43, 13.82], [2.09, 5.91, 13.82], [0.0, 0.0, 15.91], [2.09, 1.48, 15.91], [0.0, 2.96, 15.91], [2.09, 2.96, 18.0], [0.0, 4.43, 18.0], [2.09, 0.0, 18.0], [0.0, 0.0, 20.09], [2.09, 1.48, 20.09], [0.0, 2.96, 20.09], [2.09, 2.96, 22.18], [0.0, 4.43, 22.18], [2.09, 0.0, 22.18], [0.0, 0.0, 24.26], [2.09, 1.48, 24.26], [4.18, 2.96, 24.28], [2.09, 2.95, 26.37], [0.0, 4.45, 26.38], [2.09, 5.9, 26.33], [0.0, 5.9, 28.45], [2.09, 1.45, 28.36], [4.18, 2.98, 28.48], [2.09, 2.06, 53.09], [2.09, 5.02, 53.11], [0.0, 5.02, 51.11], [0.0, 2.06, 51.09], [2.09, 2.06, 48.62], [2.09, 5.02, 48.61], [0.0, 5.01, 46.47], [0.0, 2.06, 46.47], [2.09, 2.06, 44.22], [2.09, 5.01, 44.22], [0.0, 5.01, 41.97], [0.0, 2.06, 41.97], [2.09, 2.06, 39.71], [2.09, 5.01, 39.71], [0.0, 5.01, 37.46], [0.0, 2.06, 37.46], [2.09, 2.06, 35.21], [2.09, 5.0, 34.99], [0.0, 5.13, 32.9], [4.18, 2.03, 33.06], [2.09, 2.8, 30.9], [2.09, 5.82, 30.23]], "relaxed_positions_A": [[4.18, 0.05, 7.66], [2.09, 1.48, 7.72], [4.18, 3.04, 7.37], [2.09, 2.96, 9.57], [0.0, 4.49, 9.63], [2.09, 0.0, 9.7], [0.0, 0.02, 11.76], [2.09, 1.49, 11.77], [4.18, 2.97, 11.7], [2.09, 2.96, 13.82], [0.0, 4.43, 13.82], [2.09, 5.91, 13.82], [0.0, 0.0, 15.91], [2.09, 1.48, 15.91], [0.0, 2.96, 15.91], [2.09, 2.96, 18.0], [0.0, 4.43, 18.0], [2.09, 0.0, 18.0], [0.0, 0.0, 20.09], [2.09, 1.48, 20.09], [0.0, 2.96, 20.09], [2.09, 2.96, 22.18], [0.0, 4.43, 22.18], [2.09, 0.0, 22.18], [0.0, -0.01, 24.27], [2.09, 1.47, 24.27], [4.18, 2.95, 24.27], [2.09, 2.92, 26.37], [0.0, 4.43, 26.38], [2.09, 5.88, 26.34], [0.0, 5.85, 28.48], [2.09, 1.43, 28.37], [4.18, 2.94, 28.47], [2.09, 2.08, 53.07], [2.09, 5.04, 53.09], [0.0, 5.03, 51.09], [0.0, 2.08, 51.07], [2.09, 2.08, 48.6], [2.09, 5.03, 48.59], [-0.0, 5.03, 46.45], [-0.0, 2.08, 46.45], [2.09, 2.08, 44.2], [2.09, 5.03, 44.2], [-0.0, 5.03, 41.94], [-0.0, 2.08, 41.94], [2.09, 2.08, 39.69], [2.09, 5.03, 39.69], [-0.0, 5.03, 37.44], [-0.0, 2.08, 37.44], [2.09, 2.1, 35.16], [2.09, 5.04, 35.01], [0.0, 5.18, 32.9], [4.18, 2.08, 33.07], [2.09, 2.86, 30.83], [2.09, 5.88, 30.28]], "largest_force_eV_per_A": 0.02}, "notes_on_the_results": {"warnings": ["The slab of NbFeSb carries a field, by which its levels are put 0.21 eV lower at the interface than in its middle. The values are less sure for that.", "Alone, the slab of NbFeSb has states deep in its gap, as a face that isn't fully reconstructed does. Its bare levels, the dipole and the work may therefore be far from a real surface's, and so may the line-up where the crystals hardly bond.", "The slab of PbSe carries a field, by which its levels are put 0.14 eV lower at the interface than in its middle. The values are less sure for that.", "Spin–orbit coupling may close or invert PbSe's gap, so its edges may be out by a few tenths of an eV.", "The joined cell has next to no gap in r²SCAN, so the offsets depend on how the states there are filled.", "The comparison with measurements had no search of the whole zone, and took every spin–orbit shift from r²SCAN, so it doesn't test how the edges of PbSe are found here."]}, "run_times": ["structure search with the learned potential PET-MAD and D3 (55 atoms): 121 s on 16 vCPUs (AMD EPYC).", "r²SCAN+rVV10 potentials and edges of a bulk crystal in our DFT code, 2 runs (2 to 3 atoms): 3 to 4 s each on 16 vCPUs (AMD EPYC).", "HSE06 band edges of a bulk crystal in our DFT code, 2 runs (2 to 3 atoms): 6 to 11 s each on 16 vCPUs (AMD EPYC).", "r²SCAN+rVV10 relaxation of a slab in our DFT code, 3 runs (22 to 55 atoms): 43 to 323 s each on 16 vCPUs (AMD EPYC, Intel Xeon).", "r²SCAN+rVV10 single point of a slab in our DFT code, 3 runs (22 to 55 atoms): 27 to 286 s each on 16 vCPUs (AMD EPYC, Intel Xeon).", "HSE06 band edges of NbFeSb, at listed points and over the zone, in our DFT code (3 atoms): 15 s on 16 vCPUs (AMD EPYC).", "HSE06 band edges of PbSe, at listed points and over the zone, in our DFT code (2 atoms): 9 s on 16 vCPUs (Intel Xeon).", "HSE06 band edges of PbSe over the zone, without and with spin–orbit coupling, each started from r²SCAN, in our DFT code (2 atoms): 41 s on 16 vCPUs (Intel Xeon)."]}